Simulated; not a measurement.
{"material": "Ia-3 Dy₂O₃(110) on F-43m GaSb(110)", "family": "junctions of semiconductors and insulators", "design": {"substrate": "GaSb", "film": "Dy2O3", "fit": 1}, "method": "One abrupt interface between two stoichiometric slabs in vacuum, at 0 K, with the film strained to the substrate. Indices are on the axes of each space group's standard setting. Each crystal was relaxed beforehand in r²SCAN+rVV10 in VASP. The learned potential PET-MAD ranked its faces and endings, and with D3 chose the arrangement, and but for magnetic metals and some other magnets set the film's thinning and inner displacements and each slab's far face, which DFT holds as they are. r²SCAN+rVV10 in our DFT code (PAW, 480 eV, dipole correction) relaxed up to 6 Å on each side of the interface, and the same atoms of each slab alone, for up to three pairs of endings. The values are those of the pair with the highest work of separation less the cost of its two cuts, which is the potential's less what the bare slabs gain in DFT. Band edges are those of the unstrained bulk crystals in HSE06, plus any spin–orbit shift from r²SCAN in VASP, lined up by the atoms' potentials in each slab's middle, and followed to the interface along any field there.", "check_against_measurements": {"summary": "The valence offsets were compared with published measurements on 103 pairs, whatever face was measured, and the conduction offsets on 40, many of them derived from measured gaps. They were 0.91 and 0.93 eV off (root mean square). Half of the valence offsets were within 0.38 eV, but 19 missed by over 1 eV, and the worst by 3.9 eV. Sorted afterwards, those with a face that is said to be made neutral by a partly filled plane, or with a warning of a field, did no better than predicting no change, and those with a gap of over 6 eV were about 1.2 eV off. The work and the dipole are unchecked. About a fifth of the library was added after this comparison: most of its magnets, ordered alloys and semimetals, every crystal of over 24 atoms, and those with Pr, Nd or a noble gas.", "properties": {"valence offset": {"bar": "missed, with a mean error in a change of 0.92 eV, against a bar of 0.35 and 1.76 for predicting no change", "least_change_taken_as_resolved": "0.95 eV"}, "conduction offset": {"bar": "missed, with a mean error in a change of 0.70 eV, against a bar of 0.35 and 1.42 for predicting no change", "least_change_taken_as_resolved": "0.95 eV"}}}, "known_limit": "Where our DFT code holds a lanthanide's 4f shell in the core, it uses pslibrary's PAW files with an added f projector. That projector was set by agreement with VASP, so a repeat in VASP isn't wholly independent. Our DFT code often warns that a k-mesh, which is shifted off Γ, lacks the crystal's symmetry. For 107 bulk crystals with that warning, the HSE06 gaps were within 0.1 eV of VASP's. Its effect on the slabs is untested.", "warnings": ["The 4f electrons of Dy are held in the core, as for a trivalent atom, by pslibrary's PAW files with an added f projector that was set by agreement with VASP.", "Only those faces of Dy₂O₃ that have small cells were tried, so it may have one of lower energy.", "Nothing tests how far the two crystals would react in time, or whether this interface could be grown. Other faces, endings or oxygen contents can give very different values."], "substrate": {"formula": "GaSb", "space_group": "F-43m", "lattice_lengths_A": [6.11, 6.11, 6.11], "face": "(110)", "cells_in_the_ending": 1, "outer_planes_before_relaxing": "GaSb, GaSb at 2.2 Å", "on_the_relaxed_bare_face": "each element's outermost atom lies at a depth of 0.0 Å for Sb and 0.8 Å for Ga", "hse06_gap_eV": 0.61, "r2scan_rvv10_gap_without_spin_orbit_coupling_eV": 0.49, "spin_orbit_coupling_included": true, "bare_ionisation_energy_eV": 4.56, "bare_electron_affinity_eV": 3.95}, "film": {"formula": "Dy2O3", "space_group": "Ia-3", "lattice_lengths_A": [10.57, 10.57, 10.57], "face": "(110)", "cells_in_the_ending": 1, "outer_planes_before_relaxing": "Dy₃O₃, DyO₃ at 0.4 Å, DyO₃ at 1.9 Å, Dy₃O₂ at 2.2 Å", "on_the_relaxed_bare_face": "each element's outermost atom lies at a depth of 0.0 Å for O and 0.1 Å for Dy", "note": "The lattice lengths are the unstrained crystal's, and the bare levels the strained film's.", "hse06_gap_eV": 5.49, "r2scan_rvv10_gap_without_spin_orbit_coupling_eV": 4.43, "spin_orbit_coupling_included": true, "bare_ionisation_energy_eV": 5.86, "bare_electron_affinity_eV": 0.37}, "fit": "2 cells of Dy₂O₃(110) on 6 of GaSb(110), with [001] along [1-1-1], in 158.4 Å² and 332 atoms; the film is strained by +0.1% and +0.1% in the plane and +0.0% along its normal", "values": {"valence_offset_eV": -2.63, "conduction_offset_eV": 2.25, "work_of_separation_J_per_m2": 0.58, "shortest_distance_across_A": 1.88, "interface_dipole_eV": -1.32, "alignment": "straddling (type I), with the lower conduction edge in GaSb and the higher valence edge in GaSb"}, "standard_errors": {"work_of_separation_J_per_m2": 0.03, "valence_offset_eV": 0.21, "conduction_offset_eV": 0.21, "interface_dipole_eV": 0.11, "shortest_distance_across_A": 0.01}, "definitions": {"valence_offset_eV": "The film's valence edge less the substrate's.", "conduction_offset_eV": "The film's conduction edge less the substrate's.", "work_of_separation_J_per_m2": "The energy to part the interface into two relaxed slabs, with the film still strained.", "shortest_distance_across_A": "The shortest distance between an atom of the substrate and one of the film.", "interface_dipole_eV": "How far joining raises the film's levels against the substrate's, from where a common vacuum level puts them.", "standard_errors": "Rough allowances for tied endings, a field in a slab, charge in r²SCAN's bands or a semimetal's gap on the k-mesh. They aren't statistical, and leave out the method's own error."}, "search": ["the learned potential PET-MAD, with D3's dispersion, relaxed 64 placings of 2 pairs of endings, and has a work of separation of 0.60 J/m² for this one", "GaSb ends, before relaxing and in one cell of its face, in GaSb, GaSb at 2.2 Å", "Dy₂O₃ ends, before relaxing and in one cell of its face, in Dy₃O₃, DyO₃ at 0.4 Å, DyO₃ at 1.9 Å, Dy₃O₂ at 2.2 Å", "the potential has no spin, and was given Y in place of Dy"], "other_endings": ["in the same DFT with Dy₂O₃ ending in DyO₃, Dy₃O₂ at 0.4 Å, O at 0.6 Å, Dy₃O₃ at 2.1 Å, which ranks 0.06 J/m² behind: valence offset −3.05 eV, conduction offset +1.83 eV, dipole −1.54 eV and work of separation 0.52 J/m², with a bare ionisation energy of 6.07 eV for Dy₂O₃ and O–Ga nearest across (its joined cell's furthest atom, of Ga, moved 0.81 Å)", "another pair of endings ties with the first, in this ranking or in the potential's alone, so its values could have come first"], "bonding": "shortest distance across 1.88 Å (O–Ga, the film's atom first); contacts within 1.17 times their covalent radii and 0.7 Å of both atoms' shortest: O–Ga 1.3 per nm² at 1.88 Å, Dy–Sb 5.1 per nm² at 3.16–3.57 Å, Dy–Ga 0.6 per nm² at 3.32 Å", "structure": {"cell_A": [[8.64, 6.11, 0.0], [-8.64, 12.219, 0.0], [0.0, 0.0, 56.0]], "symbols": "Ga Sb Ga Sb Ga Sb Ga Sb Ga Sb Ga Sb Ga Sb Ga Sb Ga Sb Ga Sb Ga Sb Ga Sb Ga Sb Ga Sb Ga Sb Ga Sb Ga Sb Ga Sb Ga Sb Ga Sb Ga Sb Ga Sb Ga Sb Ga Sb Ga Sb Ga Sb Ga Sb Ga Sb Ga Sb Ga Sb Ga Sb Ga Sb Ga Sb Ga Sb Ga Sb Ga Sb Ga Sb Ga Sb Ga Sb Ga Sb Ga Sb Ga Sb Ga Sb Ga Sb Ga Sb Ga Sb Ga Sb Ga Sb Ga Sb Ga Sb Ga Sb Ga Sb Ga Sb Ga Sb Ga Sb Ga Sb Ga Sb Ga Sb Ga Sb Ga Sb Ga Sb Ga Sb Ga Sb Ga Sb Ga Sb Ga Sb O Dy O O Dy Dy O O Dy O Dy O O O Dy Dy O O O Dy O Dy O O Dy Dy O O Dy O Dy O O O Dy Dy O O O Dy O Dy O O Dy Dy O O Dy O Dy O O O Dy Dy O O O Dy O Dy O O Dy Dy O O Dy O Dy O O O Dy Dy O O O Dy O Dy O O Dy Dy O O Dy O Dy O O O Dy Dy O O O Dy O Dy O O Dy Dy O O Dy O Dy O O O Dy Dy O O O Dy O Dy O O Dy Dy O O Dy O Dy O O O Dy Dy O O O Dy O Dy O O Dy Dy O O Dy O Dy O O O Dy Dy O O O Dy O Dy O O Dy Dy O O Dy O Dy O O O Dy Dy O O O Dy O Dy O O Dy Dy O O Dy O Dy O O O Dy Dy O O O Dy", "substrate_atoms": 132, "positions_from_the_learned_potential_A": [[-0.01, 6.57, 7.91], [-2.17, 7.85, 7.13], [-2.16, 9.14, 9.47], [0.0, 10.68, 9.59], [-4.32, 6.12, 11.74], [-2.16, 7.66, 11.7], [-2.16, 9.16, 13.88], [-4.32, 10.69, 13.88], [4.32, 12.22, 16.04], [-2.16, 7.64, 16.04], [-2.16, 9.16, 18.2], [-4.32, 10.69, 18.2], [4.32, 12.22, 20.36], [-2.16, 7.64, 20.36], [-2.16, 9.16, 22.52], [-4.32, 10.69, 22.52], [4.32, 12.18, 24.71], [-2.14, 7.6, 24.65], [-2.1, 9.18, 26.76], [-4.33, 10.59, 26.7], [-4.36, 6.55, 28.44], [-2.23, 7.91, 29.03], [-0.01, 12.68, 7.91], [-2.17, 13.96, 7.13], [-2.16, 15.25, 9.47], [0.0, 16.79, 9.59], [-4.32, 12.23, 11.74], [-2.16, 13.77, 11.7], [-2.16, 15.27, 13.88], [4.32, 4.58, 13.88], [-4.32, 12.22, 16.04], [-2.16, 13.75, 16.04], [-2.16, 15.27, 18.2], [4.32, 4.58, 18.2], [-4.32, 12.22, 20.36], [-2.16, 13.75, 20.36], [-2.16, 15.27, 22.52], [4.32, 4.58, 22.52], [-4.34, 12.25, 24.65], [-2.15, 13.73, 24.66], [-2.13, 15.19, 26.85], [4.34, 4.55, 26.79], [-4.28, 12.53, 28.39], [-2.16, 13.83, 29.09], [-4.33, 12.68, 7.91], [2.15, 1.74, 7.13], [2.16, 3.03, 9.47], [4.32, 4.57, 9.59], [0.0, 0.01, 11.74], [2.16, 1.55, 11.7], [2.16, 3.05, 13.88], [0.0, 4.58, 13.88], [0.0, 0.0, 16.04], [-6.48, 13.75, 16.04], [2.16, 3.05, 18.2], [0.0, 4.58, 18.2], [0.0, 0.0, 20.36], [-6.48, 13.75, 20.36], [2.16, 3.05, 22.52], [0.0, 4.58, 22.52], [-0.01, 0.05, 24.63], [2.14, 1.58, 24.7], [2.07, 3.14, 26.87], [-0.05, 4.68, 27.11], [0.04, 0.4, 28.43], [2.24, 1.66, 29.06], [4.31, 6.57, 7.91], [2.15, 7.85, 7.13], [2.16, 9.14, 9.47], [4.32, 10.68, 9.59], [0.0, 6.12, 11.74], [2.16, 7.66, 11.7], [2.16, 9.16, 13.88], [-0.0, 10.69, 13.88], [0.0, 6.11, 16.04], [2.16, 7.64, 16.04], [2.16, 9.16, 18.2], [-0.0, 10.69, 18.2], [0.0, 6.11, 20.36], [2.16, 7.64, 20.36], [2.16, 9.16, 22.52], [-0.0, 10.69, 22.52], [-0.01, 6.04, 24.79], [2.14, 7.6, 24.67], [2.1, 9.1, 26.83], [0.03, 10.73, 26.96], [-0.19, 6.26, 29.47], [2.07, 7.74, 29.12], [-4.33, 6.57, 7.91], [2.15, 13.96, 7.13], [2.16, 15.25, 9.47], [-4.32, 10.68, 9.59], [0.0, 12.23, 11.74], [2.16, 13.77, 11.7], [2.16, 15.27, 13.88], [-0.0, 16.8, 13.88], [0.0, 12.22, 16.04], [2.16, 13.75, 16.04], [2.16, 15.27, 18.2], [-0.0, 16.8, 18.2], [0.0, 12.22, 20.36], [2.16, 13.75, 20.36], [2.16, 15.27, 22.52], [-0.0, 16.8, 22.52], [0.0, 12.19, 24.73], [2.16, 13.71, 24.65], [2.11, 15.22, 26.81], [-0.03, 16.77, 26.73], [0.15, 12.25, 29.21], [2.16, 13.99, 29.1], [-0.01, 0.46, 7.91], [6.47, 7.85, 7.13], [6.48, 9.14, 9.47], [0.0, 4.57, 9.59], [4.32, 6.12, 11.74], [6.48, 7.66, 11.7], [6.48, 9.16, 13.88], [4.32, 10.69, 13.88], [4.32, 6.11, 16.04], [6.48, 7.64, 16.04], [6.48, 9.16, 18.2], [4.32, 10.69, 18.2], [4.32, 6.11, 20.36], [6.48, 7.64, 20.36], [6.48, 9.16, 22.52], [4.32, 10.69, 22.52], [4.34, 6.13, 24.66], [6.48, 7.69, 24.72], [-2.1, 3.02, 26.98], [4.31, 10.59, 26.85], [4.34, 6.53, 28.47], [6.52, 7.74, 29.3], [0.12, 13.47, 48.87], [6.85, 6.21, 48.68], [-2.04, 16.27, 48.81], [-5.9, 13.83, 48.65], [0.15, 15.61, 48.5], [-4.17, 12.58, 48.47], [-2.29, 11.43, 48.61], [2.32, 5.96, 48.3], [2.13, 12.85, 48.32], [0.21, 17.93, 48.26], [-1.06, 12.74, 47.16], [-5.21, 11.57, 46.92], [5.77, 5.96, 46.86], [-3.2, 13.62, 46.88], [-2.81, 15.85, 46.77], [1.54, 9.78, 46.85], [3.64, 3.99, 46.62], [-0.65, 14.96, 46.58], [0.99, 11.95, 46.62], [3.52, 6.29, 46.52], [0.19, 8.9, 45.21], [-3.99, 12.41, 45.09], [-1.74, 11.82, 45.14], [2.01, 14.87, 44.95], [2.33, 12.61, 44.87], [6.67, 6.51, 44.86], [-5.97, 13.42, 44.81], [-2.21, 16.47, 44.64], [0.04, 15.87, 44.64], [4.5, 7.19, 44.55], [1.13, 9.76, 43.25], [3.7, 4.12, 43.17], [-3.33, 13.29, 43.16], [1.04, 12.09, 43.09], [-1.17, 12.42, 43.01], [3.15, 6.31, 43.01], [-0.75, 14.62, 42.93], [-1.07, 10.1, 42.85], [-7.37, 10.62, 42.84], [-2.92, 15.48, 42.77], [-4.22, 10.36, 41.46], [2.48, 3.26, 41.38], [2.3, 10.09, 41.37], [-1.84, 16.72, 41.23], [-4.13, 12.62, 41.14], [0.18, 15.67, 41.14], [2.2, 14.62, 41.05], [-1.93, 12.09, 40.91], [-2.11, 9.76, 40.9], [-4.05, 14.87, 40.82], [3.29, 6.7, 39.51], [-0.9, 14.62, 39.44], [1.44, 12.08, 39.43], [1.12, 16.72, 39.35], [1.54, 9.76, 39.27], [-2.78, 15.87, 39.27], [-0.67, 10.09, 39.2], [-4.94, 11.95, 39.12], [5.31, 5.84, 39.11], [-0.76, 12.42, 39.03], [-4.14, 15.0, 37.72], [0.32, 15.48, 37.64], [2.58, 5.71, 37.64], [-2.29, 11.82, 37.49], [6.67, 6.51, 37.4], [2.35, 12.62, 37.4], [-1.66, 16.47, 37.32], [2.11, 10.36, 37.17], [-4.27, 12.81, 37.16], [0.19, 13.28, 37.08], [-3.22, 15.85, 35.76], [-0.6, 10.22, 35.71], [1.0, 16.35, 35.71], [5.34, 5.99, 35.63], [3.14, 6.3, 35.53], [-1.18, 12.42, 35.53], [-5.08, 11.55, 35.5], [3.2, 3.97, 35.35], [-3.04, 13.64, 35.4], [1.41, 9.37, 35.28], [0.13, 13.33, 33.9], [6.8, 6.32, 33.9], [-2.01, 16.23, 33.94], [-6.15, 13.62, 33.74], [0.16, 15.67, 33.65], [-4.13, 12.53, 33.6], [-2.08, 11.55, 33.6], [2.38, 5.95, 33.43], [2.28, 12.86, 33.51], [0.27, 17.91, 33.33], [-1.11, 12.93, 32.08], [-5.33, 11.49, 31.96], [5.75, 5.95, 32.02], [-3.11, 13.78, 32.22], [-2.76, 15.87, 31.85], [1.58, 9.7, 31.81], [3.68, 4.1, 31.78], [-0.63, 15.04, 31.74], [0.34, 11.49, 30.92], [3.7, 6.31, 31.73], [0.12, 4.3, 48.87], [-1.79, 9.27, 48.68], [-2.04, 7.11, 48.81], [2.75, 10.78, 48.65], [0.15, 6.45, 48.5], [4.47, 9.53, 48.47], [6.36, 8.38, 48.61], [-6.32, 9.02, 48.3], [2.13, 3.69, 48.32], [0.21, 8.77, 48.26], [-1.06, 3.57, 47.16], [3.43, 8.51, 46.92], [-2.87, 9.02, 46.86], [5.44, 10.56, 46.88], [-2.81, 6.68, 46.77], [-7.1, 12.83, 46.85], [3.64, 13.16, 46.62], [-0.65, 5.8, 46.58], [0.99, 2.79, 46.62], [-5.12, 9.34, 46.52], [-8.45, 11.96, 45.21], [4.65, 9.35, 45.09], [-1.74, 2.65, 45.14], [2.01, 5.7, 44.95], [2.33, 3.45, 44.87], [-1.97, 9.56, 44.86], [2.67, 10.36, 44.81], [-2.21, 7.3, 44.64], [0.04, 6.7, 44.64], [-4.14, 10.25, 44.55], [-7.51, 12.81, 43.25], [-4.94, 7.18, 43.17], [5.31, 10.23, 43.16], [1.04, 2.92, 43.09], [-1.17, 3.26, 43.01], [-5.49, 9.37, 43.01], [-0.75, 5.46, 42.93], [7.57, 7.04, 42.85], [1.27, 7.56, 42.84], [-2.92, 6.31, 42.77], [4.42, 7.31, 41.46], [2.48, 12.42, 41.38], [-6.34, 13.15, 41.37], [-1.84, 7.56, 41.23], [4.51, 9.56, 41.14], [0.18, 6.51, 41.14], [2.2, 5.46, 41.05], [-1.93, 2.92, 40.91], [6.53, 6.7, 40.9], [4.59, 11.81, 40.82], [-5.35, 9.76, 39.51], [-0.9, 5.45, 39.44], [1.44, 2.92, 39.43], [1.12, 7.56, 39.35], [-7.1, 12.81, 39.27], [-2.78, 6.71, 39.27], [7.97, 7.04, 39.2], [3.7, 8.89, 39.12], [-3.33, 8.89, 39.11], [-0.76, 3.26, 39.03], [4.5, 11.95, 37.72], [0.32, 6.31, 37.64], [-6.06, 8.76, 37.64], [6.35, 8.76, 37.49], [-1.97, 9.56, 37.4], [2.35, 3.45, 37.4], [-1.66, 7.31, 37.32], [-6.53, 13.42, 37.17], [4.37, 9.76, 37.16], [0.19, 4.12, 37.08], [-3.15, 6.69, 35.77], [-0.61, 1.09, 35.7], [0.95, 7.18, 35.63], [-3.27, 9.02, 35.62], [-5.47, 9.39, 35.57], [-1.18, 3.28, 35.52], [3.53, 8.53, 35.46], [3.27, 13.14, 35.4], [-3.06, 4.5, 35.39], [-7.24, 12.41, 35.33], [-0.0, 4.34, 33.88], [-1.85, 9.38, 33.89], [-1.95, 7.02, 33.88], [2.36, 10.65, 33.62], [0.23, 6.52, 33.58], [4.52, 9.58, 33.59], [6.51, 8.51, 33.59], [-6.25, 9.04, 33.48], [2.2, 3.61, 33.29], [0.27, 8.78, 33.19], [-1.08, 3.64, 32.04], [3.3, 8.44, 32.15], [-3.08, 9.03, 32.17], [-3.06, 4.64, 32.1], [-2.87, 6.75, 31.89], [-7.09, 12.79, 31.95], [3.63, 13.15, 31.89], [-0.49, 5.83, 31.28], [0.78, 2.57, 31.84], [-5.08, 9.34, 31.68]], "relaxed_positions_A": [[-0.01, 6.57, 7.91], [-2.17, 7.85, 7.13], [-2.16, 9.14, 9.47], [0.0, 10.68, 9.59], [-4.32, 6.12, 11.74], [-2.16, 7.66, 11.7], [-2.16, 9.16, 13.88], [-4.32, 10.69, 13.88], [4.32, 12.22, 16.04], [-2.16, 7.64, 16.04], [-2.16, 9.16, 18.2], [-4.32, 10.69, 18.2], [4.32, 12.22, 20.36], [-2.16, 7.64, 20.36], [-2.16, 9.16, 22.52], [-4.32, 10.69, 22.52], [4.32, 12.19, 24.71], [-2.14, 7.6, 24.65], [-2.1, 9.17, 26.74], [-4.33, 10.59, 26.72], [-4.39, 6.56, 28.48], [-2.24, 7.95, 29.04], [-0.01, 12.68, 7.91], [-2.17, 13.96, 7.13], [-2.16, 15.25, 9.47], [0.0, 16.79, 9.59], [-4.32, 12.23, 11.74], [-2.16, 13.77, 11.7], [-2.16, 15.27, 13.88], [4.32, 4.58, 13.88], [-4.32, 12.22, 16.04], [-2.16, 13.75, 16.04], [-2.16, 15.27, 18.2], [4.32, 4.58, 18.2], [-4.32, 12.22, 20.36], [-2.16, 13.75, 20.36], [-2.16, 15.27, 22.52], [4.32, 4.58, 22.52], [-4.34, 12.25, 24.66], [-2.15, 13.72, 24.65], [-2.13, 15.18, 26.83], [4.33, 4.54, 26.79], [-4.28, 12.56, 28.39], [-2.16, 13.87, 29.09], [-4.33, 12.68, 7.91], [2.15, 1.74, 7.13], [2.16, 3.03, 9.47], [4.32, 4.57, 9.59], [0.0, 0.01, 11.74], [2.16, 1.55, 11.7], [2.16, 3.05, 13.88], [0.0, 4.58, 13.88], [0.0, 0.0, 16.04], [-6.48, 13.75, 16.04], [2.16, 3.05, 18.2], [0.0, 4.58, 18.2], [0.0, 0.0, 20.36], [-6.48, 13.75, 20.36], [2.16, 3.05, 22.52], [0.0, 4.58, 22.52], [-0.02, 0.05, 24.63], [2.14, 1.58, 24.7], [2.05, 3.15, 26.85], [-0.06, 4.7, 27.13], [0.02, 0.42, 28.41], [2.24, 1.7, 29.05], [4.31, 6.57, 7.91], [2.15, 7.85, 7.13], [2.16, 9.14, 9.47], [4.32, 10.68, 9.59], [0.0, 6.12, 11.74], [2.16, 7.66, 11.7], [2.16, 9.16, 13.88], [0.0, 10.69, 13.88], [0.0, 6.11, 16.04], [2.16, 7.64, 16.04], [2.16, 9.16, 18.2], [0.0, 10.69, 18.2], [0.0, 6.11, 20.36], [2.16, 7.64, 20.36], [2.16, 9.16, 22.52], [0.0, 10.69, 22.52], [-0.01, 6.04, 24.78], [2.13, 7.6, 24.67], [2.09, 9.1, 26.84], [0.02, 10.74, 26.97], [-0.2, 6.3, 29.49], [2.06, 7.74, 29.15], [-4.33, 6.57, 7.91], [2.15, 13.96, 7.13], [2.16, 15.25, 9.47], [-4.32, 10.68, 9.59], [0.0, 12.23, 11.74], [2.16, 13.77, 11.7], [2.16, 15.27, 13.88], [0.0, 16.8, 13.88], [0.0, 12.22, 16.04], [2.16, 13.75, 16.04], [2.16, 15.27, 18.2], [0.0, 16.8, 18.2], [0.0, 12.22, 20.36], [2.16, 13.75, 20.36], [2.16, 15.27, 22.52], [0.0, 16.8, 22.52], [0.0, 12.18, 24.73], [2.15, 13.71, 24.65], [2.12, 15.22, 26.79], [-0.02, 16.77, 26.74], [0.13, 12.27, 29.21], [2.12, 14.03, 29.11], [-0.01, 0.46, 7.91], [6.47, 7.85, 7.13], [6.48, 9.14, 9.47], [0.0, 4.57, 9.59], [4.32, 6.12, 11.74], [6.48, 7.66, 11.7], [6.48, 9.16, 13.88], [4.32, 10.69, 13.88], [4.32, 6.11, 16.04], [6.48, 7.64, 16.04], [6.48, 9.16, 18.2], [4.32, 10.69, 18.2], [4.32, 6.11, 20.36], [6.48, 7.64, 20.36], [6.48, 9.16, 22.52], [4.32, 10.69, 22.52], [4.33, 6.13, 24.66], [6.48, 7.68, 24.72], [-2.1, 3.04, 26.95], [4.3, 10.6, 26.88], [4.34, 6.52, 28.47], [6.51, 7.78, 29.28], [0.13, 13.47, 48.85], [6.86, 6.21, 48.67], [-2.03, 16.27, 48.79], [-5.89, 13.83, 48.63], [0.16, 15.61, 48.48], [-4.16, 12.58, 48.46], [-2.28, 11.43, 48.59], [2.32, 5.96, 48.28], [2.13, 12.86, 48.31], [0.21, 17.93, 48.24], [-1.05, 12.74, 47.14], [-5.21, 11.57, 46.91], [5.77, 5.96, 46.84], [-3.2, 13.62, 46.86], [-2.8, 15.85, 46.75], [1.55, 9.78, 46.83], [3.65, 3.99, 46.61], [-0.65, 14.96, 46.57], [0.99, 11.95, 46.61], [3.53, 6.29, 46.5], [0.2, 8.9, 45.19], [-3.98, 12.41, 45.07], [-1.73, 11.82, 45.12], [2.02, 14.87, 44.93], [2.34, 12.61, 44.85], [6.68, 6.51, 44.84], [-5.97, 13.42, 44.79], [-2.2, 16.47, 44.62], [0.04, 15.87, 44.63], [4.51, 7.19, 44.53], [1.13, 9.76, 43.23], [3.71, 4.12, 43.15], [-3.32, 13.29, 43.15], [1.05, 12.09, 43.07], [-1.17, 12.42, 42.99], [3.15, 6.31, 42.99], [-0.74, 14.62, 42.91], [-1.07, 10.1, 42.84], [-7.36, 10.62, 42.82], [-2.91, 15.48, 42.75], [-4.21, 10.36, 41.44], [2.49, 3.26, 41.36], [2.31, 10.09, 41.35], [-1.83, 16.72, 41.21], [-4.13, 12.62, 41.12], [0.19, 15.67, 41.12], [2.21, 14.62, 41.03], [-1.92, 12.09, 40.89], [-2.11, 9.76, 40.88], [-4.04, 14.87, 40.8], [3.29, 6.7, 39.49], [-0.89, 14.62, 39.42], [1.45, 12.08, 39.41], [1.13, 16.72, 39.33], [1.55, 9.76, 39.25], [-2.77, 15.87, 39.25], [-0.66, 10.09, 39.18], [-4.93, 11.95, 39.1], [5.32, 5.84, 39.09], [-0.75, 12.42, 39.01], [-4.14, 15.0, 37.7], [0.33, 15.48, 37.63], [2.59, 5.71, 37.62], [-2.29, 11.82, 37.47], [6.67, 6.51, 37.39], [2.35, 12.62, 37.38], [-1.65, 16.47, 37.3], [2.12, 10.36, 37.15], [-4.27, 12.81, 37.15], [0.2, 13.28, 37.07], [-3.22, 15.85, 35.75], [-0.59, 10.22, 35.7], [1.0, 16.36, 35.7], [5.35, 5.98, 35.61], [3.15, 6.3, 35.52], [-1.18, 12.41, 35.53], [-5.07, 11.55, 35.49], [3.21, 3.97, 35.34], [-3.04, 13.64, 35.38], [1.42, 9.37, 35.27], [0.13, 13.34, 33.9], [6.81, 6.32, 33.9], [-2.0, 16.22, 33.94], [-6.14, 13.61, 33.74], [0.17, 15.66, 33.65], [-4.12, 12.52, 33.6], [-2.08, 11.55, 33.61], [2.39, 5.94, 33.43], [2.29, 12.86, 33.5], [0.27, 17.9, 33.33], [-1.1, 12.91, 32.1], [-5.31, 11.49, 31.96], [5.74, 5.96, 32.03], [-3.09, 13.78, 32.24], [-2.74, 15.86, 31.86], [1.58, 9.72, 31.81], [3.69, 4.09, 31.8], [-0.62, 15.03, 31.74], [0.34, 11.5, 30.91], [3.7, 6.3, 31.73], [0.13, 4.3, 48.85], [-1.78, 9.27, 48.67], [-2.03, 7.11, 48.79], [2.75, 10.78, 48.63], [0.16, 6.45, 48.48], [4.48, 9.53, 48.46], [6.36, 8.38, 48.59], [-6.32, 9.02, 48.28], [2.13, 3.69, 48.31], [0.21, 8.77, 48.24], [-1.05, 3.57, 47.14], [3.43, 8.51, 46.91], [-2.87, 9.02, 46.84], [5.44, 10.56, 46.86], [-2.8, 6.68, 46.75], [-7.09, 12.83, 46.83], [3.65, 13.16, 46.61], [-0.65, 5.8, 46.57], [0.99, 2.79, 46.61], [-5.11, 9.34, 46.5], [-8.44, 11.96, 45.19], [4.66, 9.35, 45.07], [-1.73, 2.65, 45.12], [2.02, 5.7, 44.93], [2.34, 3.45, 44.85], [-1.96, 9.56, 44.84], [2.67, 10.36, 44.79], [-2.2, 7.3, 44.62], [0.04, 6.7, 44.63], [-4.13, 10.25, 44.53], [-7.51, 12.81, 43.23], [-4.93, 7.18, 43.15], [5.32, 10.23, 43.15], [1.05, 2.92, 43.07], [-1.17, 3.26, 42.99], [-5.49, 9.37, 42.99], [-0.74, 5.46, 42.91], [7.57, 7.04, 42.84], [1.28, 7.56, 42.82], [-2.91, 6.31, 42.75], [4.43, 7.31, 41.44], [2.49, 12.42, 41.36], [-6.33, 13.15, 41.35], [-1.83, 7.56, 41.21], [4.51, 9.56, 41.12], [0.19, 6.51, 41.12], [2.21, 5.46, 41.03], [-1.92, 2.92, 40.89], [6.53, 6.7, 40.88], [4.6, 11.81, 40.8], [-5.35, 9.76, 39.49], [-0.89, 5.45, 39.42], [1.45, 2.92, 39.41], [1.13, 7.56, 39.33], [-7.09, 12.81, 39.25], [-2.77, 6.71, 39.25], [7.98, 7.04, 39.18], [3.71, 8.89, 39.1], [-3.32, 8.89, 39.09], [-0.75, 3.26, 39.01], [4.5, 11.95, 37.7], [0.33, 6.31, 37.63], [-6.05, 8.76, 37.62], [6.35, 8.76, 37.47], [-1.97, 9.56, 37.39], [2.35, 3.45, 37.38], [-1.65, 7.31, 37.3], [-6.52, 13.42, 37.15], [4.37, 9.76, 37.15], [0.2, 4.12, 37.07], [-3.15, 6.69, 35.77], [-0.61, 1.09, 35.69], [0.96, 7.18, 35.61], [-3.26, 9.02, 35.61], [-5.47, 9.39, 35.56], [-1.18, 3.27, 35.51], [3.54, 8.53, 35.46], [3.28, 13.14, 35.37], [-3.05, 4.5, 35.38], [-7.23, 12.41, 35.33], [0.01, 4.34, 33.87], [-1.83, 9.38, 33.9], [-1.93, 7.02, 33.89], [2.37, 10.65, 33.62], [0.24, 6.53, 33.58], [4.53, 9.57, 33.59], [6.51, 8.51, 33.59], [-6.24, 9.04, 33.47], [2.2, 3.61, 33.3], [0.27, 8.78, 33.19], [-1.07, 3.65, 32.06], [3.29, 8.44, 32.17], [-3.09, 9.03, 32.21], [-3.06, 4.64, 32.11], [-2.85, 6.75, 31.91], [-7.08, 12.79, 31.96], [3.64, 13.14, 31.87], [-0.5, 5.84, 31.29], [0.79, 2.57, 31.84], [-5.07, 9.34, 31.67]], "largest_force_eV_per_A": 0.039}, "run_times": ["structure search with the learned potential PET-MAD and D3 (332 atoms): 832 s on 16 vCPUs (Intel Xeon).", "r²SCAN+rVV10 potentials and edges of a bulk crystal in our DFT code, 2 runs (2 to 40 atoms): 4 to 9 s each on 16 vCPUs (AMD EPYC).", "HSE06 band edges of a bulk crystal in our DFT code (2 atoms): 8 s on 16 vCPUs (AMD EPYC).", "HSE06 band edges of a bulk crystal in our DFT code (40 atoms): 116 s on 60 vCPUs (AMD EPYC).", "r²SCAN+rVV10 relaxation of a slab in our DFT code, 3 runs (332 atoms): 876 to 3,743 s each on 60 vCPUs (AMD EPYC, Intel Xeon).", "r²SCAN+rVV10 single point of a slab in our DFT code, 2 runs (332 atoms): 351 to 651 s each on 60 vCPUs (AMD EPYC, Intel Xeon).", "r²SCAN+rVV10 relaxation of a slab in our DFT code, 3 runs (132 to 200 atoms): 148 to 342 s each on 16 vCPUs (AMD EPYC, Intel Xeon).", "r²SCAN+rVV10 single point of a slab in our DFT code, 3 runs (132 to 200 atoms): 132 to 205 s each on 16 vCPUs (AMD EPYC)."]}